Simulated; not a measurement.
{"material": "Fm-3m HfN(100) on P-3m1 CaMg₂N₂(0001)", "family": "metals on semiconductors and insulators", "design": {"substrate": "CaMg2N2", "film": "HfN", "fit": 1}, "method": "One abrupt interface between two stoichiometric slabs in vacuum, at 0 K, with the film strained to the substrate. Indices are on the axes of each space group's standard setting. Each crystal was relaxed beforehand in r²SCAN+rVV10 in VASP. The learned potential PET-MAD ranked its faces and endings, and with D3 chose the arrangement, and but for magnetic metals and some other magnets set the film's thinning and inner displacements and each slab's far face, which DFT holds as they are. r²SCAN+rVV10 in our DFT code (PAW, 480 eV, dipole correction) relaxed up to 6 Å on each side of the interface, and the same atoms of each slab alone, for up to three pairs of endings. The values are those of the pair with the highest work of separation less the cost of its two cuts, which is the potential's less what the bare slabs gain in DFT. Band edges are those of the unstrained bulk crystals in HSE06, plus any spin–orbit shift from r²SCAN in VASP, lined up by the atoms' potentials in each slab's middle, and followed to the interface along any field there.", "check_against_measurements": {"summary": "The barriers were compared with published measurements on 249 pairs, whatever face was measured and with a pair's two barriers related by its measured gap, and were 0.45 eV off for electrons and 0.53 for holes (root mean square), with the largest misses on wide gaps. Their differences between two substrates under one metal beat predicting none, though for electrons only narrowly without the gaps of over 5 eV, but those between two metals on one substrate didn't: they were 0.44 eV off against 0.38, though 70% of those measured at 0.2 eV or more had the right sign. The works were compared with those of 62 pairs, mostly from liquid drops on ceramics or glass and then raised by 28% (the median by which the solid metals' calculated surface energies exceed their liquids' measured surface tensions), and were 0.76 J/m² too high on average, most of all on nitrides, SiC and diamond, and their differences were worse than predicting none (1.04 against 0.54 J/m²). The dipole is unchecked. Where two metals' barriers were calculated to differ by 0.65 eV or more, the measured difference was typically a third of that, so a ranking of metals is the calculation's, and may not hold in real contacts. The 25 electron barriers that were calculated at 0.6 eV or less, with 1.5 eV or more for holes, were 0.5 eV too low on average. About a fifth of the library was added after this comparison: most of its magnets, ordered alloys and semimetals, every crystal of over 24 atoms, and those with Pr, Nd or a noble gas. Eleven electron barriers with those metals, seven of them Cr's, were then 0.77 eV off, or 0.43 without Cr on BN, which was 2.2 eV too low. Three more were stopped unfinished.", "properties": {"electron barrier": {"bar": "missed, with an error in a change of substrate of 0.63 eV, against a bar of 0.40 and 1.31 for predicting no change", "least_change_taken_as_resolved": "0.65 eV"}, "hole barrier": {"bar": "missed, with an error in a change of substrate of 0.80 eV, against a bar of 0.40 and 1.71 for predicting no change", "least_change_taken_as_resolved": "0.8 eV"}}, "failed": {"a barrier's change between two metals on one substrate": "an error of 0.44 eV, against a bar of 0.40 and 0.38 for predicting no change", "work of separation": "an error in a change of 1.04 J/m², against a bar of 0.45 and 0.54 for predicting no change"}}, "known_limit": "Against measurements of liquid metals on crystals with a gap, this method's works of separation did worse than predicting no change. They are those of ideal, clean faces, and can be many times the measured ones, above all on diamond, SiC and nitrides.", "warnings": ["Nothing tests how far the two crystals would react in time, or whether this interface could be grown. Other faces, endings or oxygen contents can give very different values."], "caution": "Some of these results are doubtful; see the notes after them.", "substrate": {"formula": "CaMg2N2", "space_group": "P-3m1", "lattice_lengths_A": [3.523, 3.523, 6.041], "face": "(0001)", "cells_in_the_ending": 1, "outer_planes_before_relaxing": "Mg, N at 0.6 Å, Ca at 2.2 Å", "on_the_relaxed_bare_face": "each element's outermost atom lies at a depth of 0.0 Å for Mg, 0.6 Å for N and 2.2 Å for Ca", "hse06_gap_eV": 3.31, "r2scan_rvv10_gap_without_spin_orbit_coupling_eV": 2.78, "spin_orbit_coupling_included": false, "bare_ionisation_energy_eV": 3.78, "bare_electron_affinity_eV": 0.47}, "film": {"formula": "HfN", "space_group": "Fm-3m", "lattice_lengths_A": [4.514, 4.514, 4.514], "face": "(100)", "cells_in_the_ending": 1, "outer_planes_before_relaxing": "HfN, HfN at 2.3 Å", "on_the_relaxed_bare_face": "each element's outermost atom lies at a depth of 0.0 Å for N and 0.2 Å for Hf", "note": "The lattice lengths are the unstrained crystal's, and the bare levels the strained film's.", "bare_work_function_eV": 2.42}, "fit": "8 cells of HfN(100) on 7 of CaMg₂N₂(0001), with [01-1] along [1-100], in 75.2 Å² and 201 atoms; the film is strained by −3.4% and −4.4% in the plane and +1.3% along its normal", "values": {"electron_barrier_eV": 0.43, "hole_barrier_eV": 2.88, "work_of_separation_J_per_m2": 1.34, "shortest_distance_across_A": 2.14, "interface_dipole_eV": 1.51}, "standard_errors": {"electron_barrier_eV": 0.06, "hole_barrier_eV": 0.06, "interface_dipole_eV": 0.06}, "definitions": {"electron_barrier_eV": "The substrate's conduction edge less the Fermi level.", "hole_barrier_eV": "The Fermi level less the substrate's valence edge.", "work_of_separation_J_per_m2": "The energy to part the interface into two relaxed slabs, with the film still strained.", "shortest_distance_across_A": "The shortest distance between an atom of the substrate and one of the film.", "interface_dipole_eV": "How far joining raises the film's levels against the substrate's, from where a common vacuum level puts them.", "standard_errors": "Rough allowances for tied endings, a field in a slab, charge in r²SCAN's bands or a semimetal's gap on the k-mesh. They aren't statistical, and leave out the method's own error."}, "search": ["the learned potential PET-MAD, with D3's dispersion, relaxed 32 placings, and has a work of separation of 1.52 J/m² for this one", "CaMg₂N₂ ends, before relaxing and in one cell of its face, in Mg, N at 0.6 Å, Ca at 2.2 Å", "HfN ends, before relaxing and in one cell of its face, in HfN, HfN at 2.3 Å"], "other_endings": [], "bonding": "shortest distance across 2.14 Å (Hf–N, the film's atom first); contacts within 1.17 times their covalent radii and 0.7 Å of both atoms' shortest: Hf–N 4.0 per nm² at 2.14–2.16 Å, N–Mg 5.3 per nm² at 2.24–2.39 Å, Hf–Mg 4.0 per nm² at 2.93–2.98 Å", "structure": {"cell_A": [[0.0, 6.102, 0.0], [-12.331, -3.051, 0.0], [0.0, 0.0, 44.8]], "symbols": "Mg N Ca N Mg Mg N Ca N Mg Mg N Ca N Mg Mg N Ca N Mg Mg N Ca N Mg Mg N Ca N Mg Mg N Ca N Mg Mg N Ca N Mg Mg N Ca N Mg Mg N Ca N Mg Mg N Ca N Mg Mg N Ca N Mg Mg N Ca N Mg Mg N Ca N Mg Mg N Ca N Mg Mg N Ca N Mg Mg N Ca N Mg Mg N Ca N Mg Mg N Ca N Mg Mg N Ca N Mg Mg N Ca N Mg Hf N Hf N Hf N Hf N Hf N Hf N Hf N Hf N Hf N Hf N Hf N Hf N Hf N Hf N Hf N Hf N Hf N Hf N Hf N Hf N Hf N Hf N Hf N Hf N Hf N Hf N Hf N Hf N Hf N Hf N Hf N Hf N Hf N Hf N Hf N Hf N Hf N Hf N Hf N Hf N Hf N Hf N Hf N Hf N Hf N Hf N Hf N Hf N", "substrate_atoms": 105, "positions_from_the_learned_potential_A": [[-8.81, 1.02, 7.06], [-10.57, 2.04, 7.65], [-10.56, 0.0, 9.25], [-8.81, 1.02, 10.87], [-10.57, 2.03, 11.42], [-8.81, 1.02, 13.11], [-10.57, 2.03, 13.67], [-10.57, -0.0, 15.28], [-8.81, 1.02, 16.9], [-10.57, 2.03, 17.46], [-8.81, 1.02, 19.11], [-10.57, 2.04, 19.76], [-10.59, 0.05, 21.24], [-8.75, 0.99, 22.84], [-10.51, 1.9, 23.51], [-5.28, 1.02, 7.06], [-7.05, 2.04, 7.65], [-7.04, 0.0, 9.25], [-5.28, 1.02, 10.87], [-7.05, 2.03, 11.42], [-5.28, 1.02, 13.11], [-7.05, 2.03, 13.67], [-7.05, -0.0, 15.28], [-5.28, 1.02, 16.9], [-7.05, 2.03, 17.46], [-5.3, 1.01, 19.14], [-7.05, 2.04, 19.73], [-7.18, -0.07, 21.29], [-5.13, 0.95, 23.63], [-7.0, 2.09, 23.68], [-7.05, 4.07, 7.06], [-8.81, -1.02, 7.65], [-8.8, 3.06, 9.25], [-7.05, 4.07, 10.87], [-8.81, -1.02, 11.42], [-7.05, 4.07, 13.11], [-8.81, -1.02, 13.67], [-8.81, 3.05, 15.28], [-7.05, 4.07, 16.9], [-8.81, -1.02, 17.46], [-7.05, 4.07, 19.11], [-8.81, -1.01, 19.74], [-8.68, 2.98, 21.3], [-7.1, 4.05, 22.84], [-8.85, -0.96, 23.68], [-1.76, 1.02, 7.06], [-3.52, 2.04, 7.65], [-3.52, 0.0, 9.25], [-1.76, 1.02, 10.87], [-3.52, 2.03, 11.42], [-1.76, 1.02, 13.11], [-3.52, 2.03, 13.67], [-3.52, -0.0, 15.28], [-1.76, 1.02, 16.9], [-3.52, 2.03, 17.46], [-1.76, 1.01, 19.14], [-3.53, 2.02, 19.75], [-3.56, -0.03, 21.3], [-1.76, 0.96, 23.62], [-3.43, 2.26, 23.71], [-3.52, 4.07, 7.06], [-5.28, -1.02, 7.65], [-5.28, 3.06, 9.25], [-3.52, 4.07, 10.87], [-5.28, -1.02, 11.42], [-3.52, 4.07, 13.11], [-5.28, -1.02, 13.67], [-5.28, 3.05, 15.28], [-3.52, 4.07, 16.9], [-5.28, -1.02, 17.46], [-3.52, 4.07, 19.12], [-5.28, -1.01, 19.76], [-5.26, 3.1, 21.24], [-3.53, 4.07, 22.71], [-5.35, -1.15, 23.52], [-10.57, -2.03, 7.06], [-12.33, -1.02, 7.65], [-12.32, -3.05, 9.25], [-10.57, -2.03, 10.87], [-12.33, -1.02, 11.42], [-10.57, -2.03, 13.11], [-0.0, 2.03, 13.67], [0.0, 0.0, 15.28], [-10.57, -2.03, 16.9], [-0.0, 2.03, 17.46], [-10.56, -2.04, 19.14], [-12.32, -1.03, 19.75], [-12.29, 3.02, 21.3], [-10.72, -2.11, 23.63], [-0.08, 2.26, 23.71], [-12.33, 1.02, 7.06], [-1.76, 5.09, 7.65], [-1.75, 3.06, 9.25], [-12.33, 1.02, 10.87], [-1.76, 5.09, 11.42], [-0.0, 4.07, 13.11], [-1.76, 5.09, 13.67], [-1.76, 3.05, 15.28], [-0.0, 4.07, 16.9], [-1.76, 5.09, 17.46], [-12.33, 1.02, 19.12], [-1.76, 5.1, 19.76], [-1.76, 3.11, 21.21], [-12.32, 1.02, 22.7], [-1.76, 4.98, 23.47], [-0.21, 5.39, 37.5], [-11.0, 0.81, 37.74], [-11.0, 0.81, 35.31], [-0.21, 5.39, 35.32], [-0.21, 5.39, 33.03], [-11.0, 0.81, 33.03], [-11.01, 0.81, 30.71], [-0.22, 5.39, 30.77], [-0.22, 5.41, 28.46], [-11.02, 0.81, 28.46], [-11.01, 0.81, 26.35], [-0.2, 5.41, 26.11], [-0.21, 2.34, 37.5], [-11.0, -2.24, 37.74], [-11.0, -2.24, 35.31], [-0.21, 2.34, 35.32], [-0.21, 2.34, 33.03], [-11.0, -2.24, 33.03], [-11.01, -2.24, 30.72], [-0.22, 2.33, 30.76], [-0.22, 2.31, 28.46], [-11.01, -2.24, 28.39], [-10.92, -2.25, 25.72], [-0.19, 2.33, 26.01], [-3.29, -0.71, 37.5], [-1.75, 3.86, 37.74], [-1.75, 3.86, 35.31], [-3.29, -0.71, 35.32], [-3.3, -0.71, 33.03], [-1.76, 3.86, 33.03], [-1.76, 3.86, 30.69], [-3.29, -0.71, 30.77], [-3.29, -0.69, 28.46], [-1.75, 3.86, 28.44], [-1.75, 3.87, 26.33], [-3.31, -0.7, 26.11], [-3.29, 2.34, 37.5], [-1.75, 0.81, 37.74], [-1.75, 0.81, 35.31], [-3.29, 2.34, 35.32], [-3.3, 2.34, 33.03], [-1.76, 0.81, 33.03], [-1.76, 0.81, 30.7], [-3.29, 2.33, 30.76], [-3.29, 2.31, 28.46], [-1.75, 0.81, 28.35], [-1.76, 0.8, 25.74], [-3.32, 2.33, 26.01], [-6.37, -0.71, 37.5], [-4.83, 3.86, 37.74], [-4.84, 3.86, 35.31], [-6.38, -0.71, 35.32], [-6.38, -0.71, 33.03], [-4.84, 3.86, 33.03], [-4.83, 3.86, 30.7], [-6.37, -0.72, 30.79], [-6.36, -0.7, 28.5], [-4.82, 3.86, 28.46], [-4.82, 3.86, 26.35], [-6.37, -0.72, 26.13], [-6.37, 2.34, 37.5], [-4.83, 0.81, 37.74], [-4.84, 0.81, 35.31], [-6.38, 2.34, 35.32], [-6.38, 2.34, 33.03], [-4.84, 0.81, 33.03], [-4.83, 0.81, 30.72], [-6.37, 2.34, 30.78], [-6.36, 2.32, 28.49], [-4.83, 0.81, 28.39], [-4.92, 0.81, 25.73], [-6.41, 2.33, 26.08], [-9.46, -0.71, 37.5], [-7.92, 3.86, 37.74], [-7.92, 3.86, 35.31], [-9.46, -0.71, 35.32], [-9.46, -0.71, 33.03], [-7.92, 3.86, 33.03], [-7.92, 3.86, 30.72], [-9.46, -0.72, 30.78], [-9.48, -0.73, 28.49], [-7.92, 3.86, 28.48], [-7.89, 3.85, 26.35], [-9.43, -0.72, 26.07], [-9.46, 2.34, 37.5], [-7.92, 0.81, 37.74], [-7.92, 0.81, 35.31], [-9.46, 2.34, 35.32], [-9.46, 2.34, 33.03], [-7.92, 0.81, 33.03], [-7.92, 0.81, 30.71], [-9.46, 2.34, 30.79], [-9.48, 2.35, 28.5], [-7.92, 0.81, 28.48], [-7.95, 0.8, 26.36], [-9.47, 2.33, 26.13]], "relaxed_positions_A": [[-8.81, 1.02, 7.06], [-10.57, 2.04, 7.65], [-10.56, 0.0, 9.25], [-8.81, 1.02, 10.87], [-10.57, 2.03, 11.42], [-8.81, 1.02, 13.11], [-10.57, 2.03, 13.67], [-10.57, 0.0, 15.28], [-8.81, 1.02, 16.9], [-10.57, 2.03, 17.46], [-8.8, 1.02, 19.14], [-10.55, 2.04, 19.73], [-10.59, 0.05, 21.25], [-8.72, 1.0, 22.86], [-10.51, 1.85, 23.54], [-5.28, 1.02, 7.06], [-7.05, 2.04, 7.65], [-7.04, 0.0, 9.25], [-5.28, 1.02, 10.87], [-7.05, 2.03, 11.42], [-5.28, 1.02, 13.11], [-7.05, 2.03, 13.67], [-7.05, 0.0, 15.28], [-5.28, 1.02, 16.9], [-7.05, 2.03, 17.46], [-5.29, 1.0, 19.15], [-7.04, 2.03, 19.73], [-7.15, -0.07, 21.36], [-5.13, 0.93, 23.56], [-6.96, 2.1, 23.7], [-7.05, 4.07, 7.06], [-8.81, -1.02, 7.65], [-8.8, 3.06, 9.25], [-7.05, 4.07, 10.87], [-8.81, -1.02, 11.42], [-7.05, 4.07, 13.11], [-8.81, -1.02, 13.67], [-8.81, 3.05, 15.28], [-7.05, 4.07, 16.9], [-8.81, -1.02, 17.46], [-7.06, 4.07, 19.14], [-8.81, -1.02, 19.73], [-8.7, 2.98, 21.36], [-7.14, 4.05, 22.86], [-8.89, -0.95, 23.7], [-1.76, 1.02, 7.06], [-3.52, 2.04, 7.65], [-3.52, 0.0, 9.25], [-1.76, 1.02, 10.87], [-3.52, 2.03, 11.42], [-1.76, 1.02, 13.11], [-3.52, 2.03, 13.67], [-3.52, 0.0, 15.28], [-1.76, 1.02, 16.9], [-3.52, 2.03, 17.46], [-1.76, 1.0, 19.15], [-3.53, 2.02, 19.72], [-3.54, 0.0, 21.41], [-1.76, 0.92, 23.51], [-3.41, 2.3, 23.7], [-3.52, 4.07, 7.06], [-5.28, -1.02, 7.65], [-5.28, 3.06, 9.25], [-3.52, 4.07, 10.87], [-5.28, -1.02, 11.42], [-3.52, 4.07, 13.11], [-5.28, -1.02, 13.67], [-5.28, 3.05, 15.28], [-3.52, 4.07, 16.9], [-5.28, -1.02, 17.46], [-3.53, 4.1, 19.16], [-5.3, -1.01, 19.73], [-5.27, 3.1, 21.25], [-3.56, 4.06, 22.58], [-5.34, -1.2, 23.54], [-10.57, -2.03, 7.06], [-12.33, -1.02, 7.65], [-12.32, -3.05, 9.25], [-10.57, -2.03, 10.87], [-12.33, -1.02, 11.42], [-10.57, -2.03, 13.11], [0.0, 2.03, 13.67], [0.0, 0.0, 15.28], [-10.57, -2.03, 16.9], [0.0, 2.03, 17.46], [-10.56, -2.05, 19.15], [-12.32, -1.03, 19.72], [-12.31, 3.06, 21.41], [-10.72, -2.12, 23.57], [-0.11, 2.3, 23.7], [-12.33, 1.02, 7.06], [-1.76, 5.09, 7.65], [-1.75, 3.06, 9.25], [-12.33, 1.02, 10.87], [-1.76, 5.09, 11.42], [0.0, 4.07, 13.11], [-1.76, 5.09, 13.67], [-1.76, 3.05, 15.28], [0.0, 4.07, 16.9], [-1.76, 5.09, 17.46], [-12.32, 1.04, 19.16], [-1.76, 5.1, 19.72], [-1.76, 3.12, 21.2], [-12.29, 1.01, 22.58], [-1.76, 4.88, 23.48], [-0.21, 5.38, 37.49], [-11.0, 0.81, 37.74], [-11.0, 0.8, 35.31], [-0.21, 5.38, 35.31], [-0.22, 5.38, 33.02], [-11.01, 0.8, 33.02], [-11.01, 0.8, 30.65], [-0.22, 5.38, 30.79], [-0.23, 5.4, 28.43], [-11.02, 0.79, 28.38], [-11.02, 0.76, 26.26], [-0.19, 5.38, 26.15], [-0.21, 2.33, 37.49], [-11.0, -2.25, 37.74], [-11.0, -2.25, 35.31], [-0.21, 2.33, 35.31], [-0.22, 2.33, 33.02], [-11.01, -2.25, 33.02], [-11.02, -2.24, 30.68], [-0.22, 2.33, 30.78], [-0.23, 2.29, 28.49], [-11.02, -2.26, 28.34], [-10.94, -2.31, 25.69], [-0.2, 2.27, 25.94], [-3.29, -0.72, 37.49], [-1.75, 3.86, 37.74], [-1.76, 3.86, 35.31], [-3.3, -0.72, 35.31], [-3.3, -0.72, 33.02], [-1.76, 3.86, 33.02], [-1.76, 3.86, 30.64], [-3.3, -0.72, 30.79], [-3.29, -0.71, 28.43], [-1.76, 3.84, 28.34], [-1.76, 3.8, 26.2], [-3.32, -0.72, 26.15], [-3.29, 2.33, 37.49], [-1.75, 0.81, 37.74], [-1.76, 0.8, 35.31], [-3.3, 2.33, 35.31], [-3.3, 2.33, 33.02], [-1.76, 0.8, 33.02], [-1.76, 0.81, 30.67], [-3.3, 2.33, 30.78], [-3.29, 2.29, 28.48], [-1.76, 0.8, 28.32], [-1.76, 0.71, 25.67], [-3.32, 2.27, 25.94], [-6.38, -0.72, 37.49], [-4.84, 3.86, 37.74], [-4.84, 3.86, 35.31], [-6.38, -0.72, 35.31], [-6.38, -0.72, 33.02], [-4.84, 3.86, 33.02], [-4.84, 3.85, 30.64], [-6.38, -0.72, 30.8], [-6.35, -0.72, 28.48], [-4.82, 3.84, 28.38], [-4.83, 3.81, 26.26], [-6.39, -0.75, 26.16], [-6.38, 2.33, 37.49], [-4.84, 0.81, 37.74], [-4.84, 0.8, 35.31], [-6.38, 2.33, 35.31], [-6.38, 2.33, 33.02], [-4.84, 0.8, 33.02], [-4.83, 0.81, 30.69], [-6.38, 2.33, 30.79], [-6.36, 2.3, 28.5], [-4.83, 0.79, 28.35], [-4.91, 0.74, 25.68], [-6.42, 2.29, 26.01], [-9.46, -0.72, 37.49], [-7.92, 3.86, 37.74], [-7.92, 3.86, 35.31], [-9.46, -0.72, 35.31], [-9.46, -0.72, 33.02], [-7.92, 3.86, 33.02], [-7.93, 3.85, 30.67], [-9.47, -0.72, 30.8], [-9.49, -0.75, 28.51], [-7.92, 3.84, 28.43], [-7.91, 3.82, 26.32], [-9.43, -0.76, 26.02], [-9.46, 2.33, 37.49], [-7.92, 0.81, 37.74], [-7.92, 0.8, 35.31], [-9.46, 2.33, 35.31], [-9.46, 2.33, 33.02], [-7.92, 0.8, 33.02], [-7.92, 0.8, 30.67], [-9.46, 2.33, 30.8], [-9.5, 2.33, 28.48], [-7.93, 0.79, 28.43], [-7.94, 0.77, 26.32], [-9.46, 2.3, 26.16]], "largest_force_eV_per_A": 0.054}, "notes_on_the_results": {"warnings": ["The slab of CaMg₂N₂ carries a field, by which its levels are put 0.41 eV lower at the interface than in its middle. The values are less sure for that."]}, "run_times": ["structure search with the learned potential PET-MAD and D3 (201 atoms): 317 s on 16 vCPUs (AMD EPYC).", "r²SCAN+rVV10 potentials and edges of a bulk crystal in our DFT code (5 atoms): 5 s on 16 vCPUs (AMD EPYC).", "HSE06 band edges of a bulk crystal in our DFT code (5 atoms): 5 s on 16 vCPUs (AMD EPYC).", "r²SCAN+rVV10 relaxation of a slab in our DFT code, 2 runs (201 atoms): 6,050 to 7,202 s each on 16 vCPUs (Intel Xeon).", "r²SCAN+rVV10 single point of a slab in our DFT code (201 atoms): 1,944 s on 60 vCPUs (Intel Xeon).", "r²SCAN+rVV10 relaxation of a slab in our DFT code (105 atoms): 139 s on 16 vCPUs (Intel Xeon).", "r²SCAN+rVV10 single point of a slab in our DFT code (105 atoms): 232 s on 16 vCPUs (Intel Xeon).", "r²SCAN+rVV10 relaxation of a slab in our DFT code (96 atoms): 626 s on 16 vCPUs (Intel Xeon).", "r²SCAN+rVV10 single point of a slab in our DFT code (96 atoms): 1,221 s on 16 vCPUs (AMD EPYC)."]}